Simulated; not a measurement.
{"formula": "V3Ir4Al8", "space_group": "Pm-3m", "property": "magnetic ground state among collinear orders", "method": {"name": "r²SCAN", "program": "dft", "known_error": "On metals of V to Ni other than oxides and halides in our tests, it told rightly whether a magnet has a net moment or is an antiferromagnet in 82 of 96, made strong magnets' net moments 14% too large on average, and gave moments to 13 of 22 that have no magnetic order. Its competing phases and elements may have used any of our builds. Put on one zero, their energies agreed within 0.13 meV per atom in nine of ten, but about one magnetic run in fifty ended in another state."}, "notes": ["The moments are spins alone, and a site's is that within a sphere whose radius is about 0.4 of its atom's shortest bond.", "A label such as Ir1 counts that element's sites, in the structure's order.", "The values with spin–orbit coupling rest on a further run, with no atom moved and the spins started along c. All the others leave it out.", "The polarisation is averaged over about 0.1 eV.", "Moments that are too large can reverse the polarisation's sign, as they do in iron.", "In our tests r²SCAN made most magnetic metals' net moments too large, a few by over half. A weak moment can be several times too large, and even a large one may not be real."], "caution": "Some of these results are doubtful; see the notes after them.", "structure": {"cell": {"a": 6.012}, "sites": [["V", "3c", 0, 0.5, 0.5], ["Ir", "1b", 0.5, 0.5, 0.5], ["Ir", "3d", 0.5, 0, 0], ["Al", "8g", 0.243, 0.243, 0.243]], "relaxed_in": "r²SCAN", "starting_structure": "a guess, made by putting other elements into another crystal's structure, and relaxing or resizing it with learned potentials"}, "values": {"magnetic_order": "ferromagnetic", "kind_of_order_is_decided_in_this_method": true, "net_moment_μB_per_formula_unit": 7.48, "magnetisation_T": 0.4, "site_moments_μB": {"V": 2.09, "Ir1": 0.11, "Ir2": 0.08}, "spin_polarisation_at_fermi_level_percent": 44, "with_spin_orbit": {"sizes_of_spin_moments_μB": {"V": 2.07}, "net_spin_moment_μB_per_formula_unit": 7.38}, "without_it_on_the_same_k_points": {"sizes_of_spin_moments_μB": {"V": 2.07}, "net_spin_moment_μB_per_formula_unit": 7.32}, "list_of_orders": [{"order": "parallel spins", "energy_meV_per_magnetic_atom": 0}, {"order": "spins opposed in 1/4 of the V–V pairs at 4.25 Å and half at 6.01 Å", "energy_meV_per_magnetic_atom": 17.9}, {"order": "spins opposed in half of the V–V pairs at 4.25 Å and all at 6.01 Å", "energy_meV_per_magnetic_atom": 26}, {"order": "spins opposed in 1/3 of the V–V pairs at 4.25 Å and 1/3 at 6.01 Å", "energy_meV_per_magnetic_atom": 30}]}, "ground_state": {"method": "r²SCAN", "program": "dft", "energy_above_hull_meV_per_atom": 0}, "notes_on_the_results": {"notes": ["By their coarse meshes of k-points, the list's energies can be several meV off.", "This is the lowest state found from seven collinear starts. The list's distances and energies, per V, are from rougher runs with fewer k-points, on the structure relaxed from parallel spins. With the two compared states relaxed and with the full k-points, the best other state of short period (spins opposed in half of the pairs at 4.25 Å and all at 6.01 Å) lies 27 meV per V higher. An order that turns over less often, as with two layers up and two down, or unevenly, as with one spin in four, lies closer to parallel spins, at +18.3 meV per V with the full k-points, but isn't counted as the best other state. The list leaves out further states, from +48 up."]}}